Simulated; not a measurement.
{"property": "how strain changes a point defect's energies", "host": "polar Hf0.5Zr0.5O2 with its cations ordered", "formula": "HfZrO4", "defect": "Co on a site of Hf", "symbol": "Co_Hf", "method": "Plane-wave PAW DFT, in a supercell of 144 sites with one k-point away from Γ, Gaussian smearing of 0.01 eV and no symmetry, at 0 K and without vibrations, dispersion or spin–orbit coupling. Each charge starts from its own lowest site, structure and spin, which a search of many sites, rebonded shapes and random moves had found in r²SCAN and HSE06, without strain. HSE06 relaxed the atoms to 0.005 eV/Å without strain, and to 0.01 at each strain of the series. DD-r²SCAN and r²SCAN each moved the atoms again, without strain. Each method has its own lattice and elastic constants, and its cutoff's middle is 510 eV in HSE06, 570 eV in DD-r²SCAN and 570 eV in r²SCAN. DD-r²SCAN is a dielectric-dependent global hybrid on r²SCAN, whose 20.5% of exact exchange is the inverse of r²SCAN's optical permittivity. Each relaxed cell was searched for lower electronic states, with an open shell's net spin held. A strained one starts from the unstrained structure and magnetic order, so another form may come lower under strain. Dipoles come from the stress less the perfect supercell's, averaged over the defect's own symmetry. Charged formation energies have Kumagai and Oba's correction, with r²SCAN's static permittivity and its slope in the strain. Their dipoles take the band edge's own slope, in place of the program's estimated offset.", "known_error": "Against measurements, and as a share of their mean size, HSE06 missed the volumes of 12 dopants in Si, Ge, GaAs and diamond by 20% on average, the pressure shifts of 16 levels in Si, Ge, GaAs and InP by 19%, and the traceless dipoles of 6 defects in Si and diamond by 26%, with every clear sign right. Most of those levels' shifts are largely the band's own. No other host was checked, and so no oxide or nitride.", "definitions": "Strain and stress are positive in tension. The conventional cell's a lies along x and its b in the plane of x and y, and tensors are listed as xx, yy, zz, yz, xz and xy. The elastic dipole is minus the formation energy's slope in the strain, with the atoms' chemical potentials fixed. The relaxation volume is that energy's slope in the pressure, where 1 Å³ is 6.24 meV/GPa. It's the crystal's change of volume at a fixed number of sites. An atom's listed neighbours are only its nearest, and may leave out bonds that are over about a tenth longer. A charged defect's values depend on where its electrons go, and have the Fermi level tied to the valence band's top unless they name the conduction band. Where a strain splits either edge, dipoles and slopes take its mean, while the series takes the highest valence state and the lowest conduction one. Under biaxial strain the crystal is a film on the named plane with a free face, and under uniaxial stress a bar along the named direction with free sides, both by linear elasticity. The values hold only for the printed form and its copies under the host's symmetry. Any form on an unlike site or along an unlike bond wasn't strained, though it can lie close in energy and have slopes of the other sign.", "notes": ["By the search it can also take the charge 0 and +1, at which it wasn't strained.", "All the methods share a supercell and k-point that needn't have the host's symmetry. Where an unpaired electron has nearly equal orbitals to choose from, that can pick one or turn the dipole."], "host_crystal": {"space_group": "Pc", "a_b_c_Å": {"HSE06": [5.256, 5.046, 5.072], "DD-r²SCAN": [5.242, 5.034, 5.059], "r²SCAN": [5.265, 5.051, 5.078]}, "β_in_HSE06_degrees": 90.2, "volume_per_atom_Å3": {"HSE06": 11.21, "DD-r²SCAN": 11.13, "r²SCAN": 11.25}, "bulk_modulus_GPa": {"HSE06": 215, "DD-r²SCAN": 227, "r²SCAN": 214}, "elastic_constants_in_HSE06_GPa": {"C11": 370, "C12": 141, "C13": 105, "C22": 415, "C23": 132, "C25": 3, "C33": 406, "C35": 3, "C44": 95, "C46": -2, "C55": 88, "C66": 130}, "band_gap_eV": {"HSE06": 5.63, "DD-r²SCAN": 6.36, "r²SCAN": 4.47}, "gap_under_pressure_meV_per_GPa": {"HSE06": 10.9, "DD-r²SCAN": 13.5, "r²SCAN": 13.0}, "dipole_to_add_per_unit_charge_for_the_conduction_band_in_HSE06_eV": [-0.3, 3.6, 4.3, 0.0, 0.6, 0.0]}, "states": [{"charge": -1, "net_spin_μB": 4, "structure_in_HSE06": {"point_group_within_0.04_Å": "1", "in_words": "One Co has 3 O at 1.86 to 2.01 Å and 2 O at 2.17 to 2.20 Å, and lies 0.25 Å from a site of Hf, which in the perfect crystal has 7 neighbours at a mean 2.15 Å. The largest moments, in μB, are 3.18 on Co, 0.25 on O, 0.11 on O and 0.11 on O.", "nearest_atoms_Å": ["Co 0.00 0.00 0.00", "O -0.98 1.38 -0.77", "O 1.63 0.84 -0.81", "O 0.41 0.84 1.77", "O -1.50 -1.13 1.08", "O 1.13 -1.49 1.16"]}, "Bader_charges_and_volumes_in_HSE06": "Co +1.80 e and 8.2 Å³; the perfect host's Hf +2.78 e and 9.7 Å³; the perfect host's O -1.38 e and 11.9 Å³; the perfect host's Zr +2.74 e and 9.8 Å³", "elastic_dipole_eV": {"HSE06": [-1.0, -2.2, -0.1, 2.6, 1.9, 2.2], "DD-r²SCAN": [-1.4, -2.6, -0.2, 2.7, 1.8, 2.2], "r²SCAN": [-0.9, -2.0, 0.2, 2.2, 1.7, 2.0]}, "relaxation_volume_Å3": {"HSE06": -0.8, "DD-r²SCAN": -1.0, "r²SCAN": -0.6}, "relaxation_volume_with_the_Fermi_level_at_the_conduction_band_Å3": {"HSE06": -2.5, "DD-r²SCAN": -3.1, "r²SCAN": -2.7}, "slopes_of_the_formation_energy": {"meV_per_%_of_biaxial_strain": {"(0 0 1)": {"HSE06": 32, "DD-r²SCAN": 38, "r²SCAN": 30}}, "meV_per_%_of_strain_under_uniaxial_stress": {"[1 0 0]": {"HSE06": 3, "DD-r²SCAN": 6, "r²SCAN": 3}}}}, {"charge": -2, "net_spin_μB": 3, "structure_in_HSE06": {"point_group_within_0.04_Å": "1", "in_words": "One Co has 6 O at 2.07 to 2.28 Å, and lies on a site of Hf, which in the perfect crystal has 7 neighbours at a mean 2.15 Å. The largest moments, in μB, are 2.73 on Co.", "nearest_atoms_Å": ["Co 0.00 0.00 0.00", "O -0.96 1.63 -0.84", "O 0.51 0.96 1.83", "O -1.46 -1.04 1.15", "O 1.70 1.02 -0.89", "O 1.22 -1.46 1.21", "O 1.07 -1.47 -1.38"]}, "Bader_charges_and_volumes_in_HSE06": "Co +1.45 e and 9.5 Å³", "elastic_dipole_eV": {"HSE06": [-0.4, 6.3, 5.9, 0.5, 0.5, 1.2], "DD-r²SCAN": [-0.6, 6.4, 6.0, 0.5, 0.4, 1.1], "r²SCAN": [-0.9, 5.6, 5.4, 0.4, 0.3, 1.2]}, "relaxation_volume_Å3": {"HSE06": 2.7, "DD-r²SCAN": 2.7, "r²SCAN": 2.4}, "relaxation_volume_with_the_Fermi_level_at_the_conduction_band_Å3": {"HSE06": -0.8, "DD-r²SCAN": -1.7, "r²SCAN": -1.8}, "slopes_of_the_formation_energy": {"meV_per_%_of_biaxial_strain": {"(0 0 1)": {"HSE06": -25, "DD-r²SCAN": -23, "r²SCAN": -15}}, "meV_per_%_of_strain_under_uniaxial_stress": {"[1 0 0]": {"HSE06": 32, "DD-r²SCAN": 36, "r²SCAN": 35}}}}, {"charge": -3, "net_spin_μB": 2, "structure_in_HSE06": {"point_group_within_0.04_Å": "1", "in_words": "One Co has 3 O at 2.02 to 2.09 Å and 2 O at 2.33 to 2.40 Å, and lies 0.65 Å from a site of Hf, which in the perfect crystal has 7 neighbours at a mean 2.15 Å. The host's other largest moves are O by 0.57 Å. The largest moments, in μB, are 2.00 on Co.", "nearest_atoms_Å": ["Co 0.00 0.00 0.00", "O 0.24 0.42 1.97", "O -1.15 1.27 -1.16", "O 1.56 0.61 -1.24", "O 1.05 -1.86 0.92", "O -1.70 -1.45 0.88"]}, "Bader_charges_and_volumes_in_HSE06": "Co +0.88 e and 12.1 Å³", "elastic_dipole_eV": {"HSE06": [1.8, 11.1, 13.8, 1.0, 0.6, -0.7], "DD-r²SCAN": [2.1, 11.4, 13.9, 1.3, 0.3, -0.8], "r²SCAN": [1.0, 9.6, 12.9, 1.4, 0.5, -0.7]}, "relaxation_volume_Å3": {"HSE06": 6.3, "DD-r²SCAN": 6.3, "r²SCAN": 5.7}, "relaxation_volume_with_the_Fermi_level_at_the_conduction_band_Å3": {"HSE06": 1.1, "DD-r²SCAN": -0.2, "r²SCAN": -0.6}, "slopes_of_the_formation_energy": {"meV_per_%_of_biaxial_strain": {"(0 0 1)": {"HSE06": -48, "DD-r²SCAN": -51, "r²SCAN": -28}}, "meV_per_%_of_strain_under_uniaxial_stress": {"[1 0 0]": {"HSE06": 37, "DD-r²SCAN": 38, "r²SCAN": 41}}}}], "levels": [{"transition": "(-1/-2)", "above_the_valence_band_eV": {"HSE06": 2.0, "DD-r²SCAN": 2.35, "r²SCAN": 1.61}, "growth_of_its_distance_from_the_valence_band_meV_per_GPa": {"HSE06": 22, "DD-r²SCAN": 23, "r²SCAN": 19}, "growth_of_its_distance_from_the_conduction_band_meV_per_GPa": {"HSE06": -11, "DD-r²SCAN": -9, "r²SCAN": -6}}, {"transition": "(-2/-3)", "above_the_valence_band_eV": {"HSE06": 5.49, "DD-r²SCAN": 6.05, "r²SCAN": 4.24}, "growth_of_its_distance_from_the_valence_band_meV_per_GPa": {"HSE06": 23, "DD-r²SCAN": 23, "r²SCAN": 21}, "growth_of_its_distance_from_the_conduction_band_meV_per_GPa": {"HSE06": -12, "DD-r²SCAN": -9, "r²SCAN": -8}}], "agreement_of_the_methods": "Each of the defect's volumes and slopes has 3 methods. Of the 15 that aren't close to zero, they differ on the sign of 1 (the volume of the charge -3 at the conduction band), and their range is a median 22% of the largest size. They agree on the order of the charges' volumes.", "series_in_HSE06": {"hydrostatic_pressure": {"volume_change_%": [-1.5, 0.0, 1.5], "pressure_GPa": [3.38, 0.0, -3.06], "band_gap_eV": [5.668, 5.627, 5.598], "charge_-1": {"change_in_formation_energy_meV": [-20, 0, 14], "mean_distance_from_Co_to_its_3_nearest_O_Å": [1.954, 1.956, 1.958]}, "charge_-2": {"change_in_formation_energy_meV": [56, 0, -54], "mean_distance_from_Co_to_its_6_nearest_O_Å": [2.165, 2.174, 2.183]}, "charge_-3": {"change_in_formation_energy_meV": [122, 0, -124], "mean_distance_from_Co_to_its_3_nearest_O_Å": [2.058, 2.061, 2.05]}, "(-1/-2)_above_the_valence_band_eV": [2.073, 1.997, 1.929], "(-2/-3)_above_the_valence_band_eV": [5.554, 5.487, 5.417]}, "biaxial_strain_on_(0 0 1)": {"strain_%": [-2.0, -1.0, 0.0, 1.0, 2.0], "stress_GPa": [-10.21, -4.89, 0.0, 4.36, 8.01], "volume_change_per_unit_strain": 1.42, "band_gap_eV": [5.648, 5.638, 5.627, 5.625, 5.643], "rise_of_the_valence_top_beyond_its_mean_slope_meV": [0, -1, 0, -4, -19], "charge_-1": {"change_in_formation_energy_meV": [-117, -44, 0, 22, 24], "mean_distance_from_Co_to_its_3_nearest_O_Å": [1.944, 1.95, 1.956, 1.962, 1.972]}, "charge_-2": {"change_in_formation_energy_meV": [1, 16, 0, -33, -69], "mean_distance_from_Co_to_its_6_nearest_O_Å": [2.159, 2.167, 2.174, 2.181, 2.188]}, "charge_-3": {"change_in_formation_energy_meV": [15, 32, 0, -57, -122], "mean_distance_from_Co_to_its_3_nearest_O_Å": [2.056, 2.06, 2.061, 2.044, 2.0]}, "(-1/-2)_above_the_valence_band_eV": [2.116, 2.058, 1.997, 1.942, 1.905], "(-2/-3)_above_the_valence_band_eV": [5.501, 5.503, 5.487, 5.463, 5.434]}, "uniaxial_stress_along_[1 0 0]": {"strain_%": [-1.0, 0.0, 1.0], "stress_GPa": [-3.24, 0.0, 2.98], "volume_change_per_unit_strain": 0.55, "band_gap_eV": [5.607, 5.627, 5.648], "charge_-1": {"change_in_formation_energy_meV": [-9, 0, -2], "mean_distance_from_Co_to_its_3_nearest_O_Å": [1.953, 1.956, 1.959]}, "charge_-2": {"change_in_formation_energy_meV": [-37, 0, 27], "mean_distance_from_Co_to_its_6_nearest_O_Å": [2.174, 2.174, 2.174]}, "charge_-3": {"change_in_formation_energy_meV": [-42, 0, 29], "mean_distance_from_Co_to_its_3_nearest_O_Å": [2.069, 2.061, 2.056]}, "(-1/-2)_above_the_valence_band_eV": [1.969, 1.997, 2.026], "(-2/-3)_above_the_valence_band_eV": [5.483, 5.487, 5.489]}}, "run_times": ["HSE06 relaxation and search for lower states of the perfect supercell, in the DFT code (144 atoms): 38 s on one H100.", "HSE06 relaxation and search for lower states, in the DFT code, 3 runs (144 atoms): 48 to 55 s each on one H200.", "HSE06 relaxations and searches for lower states under strain of the perfect supercell, in the DFT code, 2 runs (144 atoms): 71 to 140 s each on one H200.", "HSE06 relaxations and searches for lower states under strain of the perfect supercell, in the DFT code (144 atoms): 72 s on one H100.", "HSE06 relaxations and searches for lower states under strain, in the DFT code, 3 runs (144 atoms): 280 to 348 s each on one H200.", "DD-r²SCAN relaxation and search for lower states of the perfect supercell, in the DFT code (144 atoms): 51 s on one H100.", "DD-r²SCAN relaxation and search for lower states, in the DFT code, 3 runs (144 atoms): 55 to 73 s each on one H200.", "r²SCAN relaxation and search for lower states of the perfect supercell, in the DFT code (144 atoms): 185 s on 8 vCPUs (AMD EPYC).", "r²SCAN relaxation and search for lower states, in the DFT code, 3 runs (144 atoms): 498 to 753 s each on 8 vCPUs (AMD EPYC)."]}